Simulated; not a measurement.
{"formula": "HfV4S8", "space_group": "P6_3/mmc", "property": "a calculation that gave no result", "of": {"calculation": "a search for hops corrected by DFT", "settings": {"ion": "V", "by": "vacancy", "directions": 1}}, "method": {"name": "a search for hops corrected by DFT, for the crystal as relaxed in r²SCAN", "program": "UPET 0.3.1, and the DFT code"}, "notes": ["The remaining notes are on the crystal's structure and ground state.", "A non-collinear magnetic order, of which none was calculated, may be lower.", "r²SCAN can choose the wrong magnetic order, or give one to a crystal that really has none."], "caution": "Some of these results are doubtful; see the notes after them.", "structure": {"cell": {"a": 6.519, "c": 12.458}, "sites": [["Hf", "2a", 0, 0, 0], ["V", "2b", 0, 0, 0.25], ["V", "6h", 0.4916, 0.9832, 0.25], ["S", "4f", "1/3", "2/3", 0.1297], ["S", "12k", 0.1683, 0.3366, 0.6328]], "relaxed_in": "r²SCAN", "starting_structure": "a guess, made by putting other elements into a known structure and scaling its cell"}, "ground_state": {"method": "r²SCAN", "program": "dft", "energy_above_hull_meV_per_atom": 113, "magnetic_order": "antiferromagnetic"}, "notes_on_the_results": {"notes": ["Those differ slightly, which adds to the error of any difference between the runs, and can by itself fail a check.", "No barrier is given for V by vacancies, since DFT didn't settle the saddle in 10 steps from the learned potential's structure. The search ran in the learned potential PET-OMat, in a supercell of 104 atoms that repeats every 12.5 Å, with the crystal's lattice held. The vacancy is made by removing V³⁺, against a uniform background charge. A real vacancy may take a lower charge than that. As the potential relaxes it in this supercell, without DFT, the vacancy is lowest at V2. It is 0.16 eV higher at V1. Energies are counted from the vacancy's lowest form, and the potential's values, in the same supercell, are in brackets. Those values and all of the potential's other figures below come from structures that the potential relaxed and DFT didn't. The vacancy's hop calculated in r²SCAN is one from V2 to V1, of 3.26 Å along a, with its saddle at 1.26 eV (1.82). DFT's steps broke off before they had settled the saddle at 1.26 eV, so that energy is only the last step's, and is no result. The potential's own energies, on structures that it relaxed and DFT didn't, give 1.82 eV in this supercell. Taken as they stand, DFT's give a path in the ab plane at 1.26 eV. That figure comes from a run that broke down, so it is no result. For such a defect a potential can be much farther from DFT than for a simple ion in a salt. In the supercell the potential has 1.82 eV for the saddle that limits its own easiest path, and on the same structures, with no atom moved, a second potential, MACE-MPA-0, has 1.24 eV.", "The remaining notes are on the crystal's structure and ground state.", "In its magnetic order, a distortion shifts atoms by up to 0.01 Å, which is averaged out in the structure that is given.", "Without a U, the gap in r²SCAN of a compound with moments on an open d shell can be several times too narrow."]}, "run_times": {"this_calculation": ["The learned potential PET-OMat, relaxations and nudged elastic bands for a vacancy's hops, then single points of the smaller cell in MACE-MPA-0 (103 atoms, at least 4 paths, minima and saddles relaxed again with 311 atoms): 21 min on 16 vCPUs (AMD EPYC).", "The learned potential PET-OMat, finite-difference Hessian to precondition DFT's steps, 2 runs (103 atoms): 63 to 72 s each on 4 vCPUs (Intel Xeon).", "r²SCAN single point, 2 runs (103 atoms, 2×2×2 k-mesh, spin-polarised, charged cell): 1.7 to 4.7 min each on 16 vCPUs.", "r²SCAN single point, 11 runs (103 atoms, 2×2×2 k-mesh, spin-polarised, charged cell): 14 to 26 min each on 16 vCPUs, summing to 3.3 h.", "Together these used 61 vCPU-hours."]}}